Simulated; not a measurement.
{"material": "P6₃/mmc Ru(0001) on P2₁3 RuSi(110)", "family": "metals on semiconductors and insulators", "design": {"substrate": "RuSi", "film": "Ru", "fit": 1}, "method": "One abrupt interface between two stoichiometric slabs in vacuum, at 0 K, with the film strained to the substrate. Indices are on the axes of each space group's standard setting. Each crystal was relaxed beforehand in r²SCAN+rVV10 in VASP. The learned potential PET-MAD ranked its faces and endings, and with D3 chose the arrangement, and but for magnetic metals and some other magnets set the film's thinning and inner displacements and each slab's far face, which DFT holds as they are. r²SCAN+rVV10 in our DFT code (PAW, 480 eV, dipole correction) relaxed up to 6 Å on each side of the interface, and the same atoms of each slab alone, for up to three pairs of endings. The values are those of the pair with the highest work of separation less the cost of its two cuts, which is the potential's less what the bare slabs gain in DFT. Band edges are those of the unstrained bulk crystals in HSE06, plus any spin–orbit shift from r²SCAN in VASP, lined up by the atoms' potentials in each slab's middle, and followed to the interface along any field there.", "check_against_measurements": {"summary": "The barriers were compared with published measurements on 249 pairs, whatever face was measured and with a pair's two barriers related by its measured gap, and were 0.45 eV off for electrons and 0.53 for holes (root mean square), with the largest misses on wide gaps. Their differences between two substrates under one metal beat predicting none, though for electrons only narrowly without the gaps of over 5 eV, but those between two metals on one substrate didn't: they were 0.44 eV off against 0.38, though 70% of those measured at 0.2 eV or more had the right sign. The works were compared with those of 62 pairs, mostly from liquid drops on ceramics or glass and then raised by 28% (the median by which the solid metals' calculated surface energies exceed their liquids' measured surface tensions), and were 0.76 J/m² too high on average, most of all on nitrides, SiC and diamond, and their differences were worse than predicting none (1.04 against 0.54 J/m²). The dipole is unchecked. Where two metals' barriers were calculated to differ by 0.65 eV or more, the measured difference was typically a third of that, so a ranking of metals is the calculation's, and may not hold in real contacts. The 25 electron barriers that were calculated at 0.6 eV or less, with 1.5 eV or more for holes, were 0.5 eV too low on average. About a fifth of the library was added after this comparison: most of its magnets, ordered alloys and semimetals, every crystal of over 24 atoms, and those with Pr, Nd or a noble gas. Eleven electron barriers with those metals, seven of them Cr's, were then 0.77 eV off, or 0.43 without Cr on BN, which was 2.2 eV too low. Three more were stopped unfinished.", "properties": {"electron barrier": {"bar": "missed, with an error in a change of substrate of 0.63 eV, against a bar of 0.40 and 1.31 for predicting no change", "least_change_taken_as_resolved": "0.65 eV"}, "hole barrier": {"bar": "missed, with an error in a change of substrate of 0.80 eV, against a bar of 0.40 and 1.71 for predicting no change", "least_change_taken_as_resolved": "0.8 eV"}}, "failed": {"a barrier's change between two metals on one substrate": "an error of 0.44 eV, against a bar of 0.40 and 0.38 for predicting no change", "work of separation": "an error in a change of 1.04 J/m², against a bar of 0.45 and 0.54 for predicting no change"}}, "known_limit": "Against measurements of liquid metals on crystals with a gap, this method's works of separation did worse than predicting no change. They are those of ideal, clean faces, and can be many times the measured ones, above all on diamond, SiC and nitrides.", "warnings": ["Nothing tests how far the two crystals would react in time, or whether this interface could be grown. Other faces, endings or oxygen contents can give very different values."], "caution": "Some of these results are doubtful; see the notes after them.", "substrate": {"formula": "RuSi", "space_group": "P2_13", "lattice_lengths_A": [4.701, 4.701, 4.701], "face": "(110)", "cells_in_the_ending": 1, "outer_planes_before_relaxing": "Si, RuSi at 0.6 Å, Ru₂ at 1.4 Å, RuSi at 2.2 Å", "on_the_relaxed_bare_face": "each element's outermost atom lies at a depth of 0.0 Å for Si and 0.5 Å for Ru", "hse06_gap_eV": 0.7, "r2scan_rvv10_gap_without_spin_orbit_coupling_eV": 0.3, "spin_orbit_coupling_included": true, "bare_ionisation_energy_eV": 5.49, "bare_electron_affinity_eV": 4.8}, "film": {"formula": "Ru", "space_group": "P6_3/mmc", "lattice_lengths_A": [2.699, 2.699, 4.267], "face": "(0001)", "cells_in_the_ending": 1, "outer_planes_before_relaxing": "Ru, Ru at 2.1 Å", "note": "The lattice lengths are the unstrained crystal's, and the bare levels the strained film's.", "bare_work_function_eV": 5.16}, "fit": "10 cells of Ru(0001) on 2 of RuSi(110), with [1-100] along [001], in 62.5 Å² and 172 atoms; the film is strained by +0.6% and −1.5% in the plane and +0.4% along its normal", "values": {"electron_barrier_eV": 0.45, "hole_barrier_eV": 0.25, "work_of_separation_J_per_m2": 4.41, "shortest_distance_across_A": 2.3, "interface_dipole_eV": -0.08}, "standard_errors": {"electron_barrier_eV": 0.2, "hole_barrier_eV": 0.2, "interface_dipole_eV": 0.2}, "definitions": {"electron_barrier_eV": "The substrate's conduction edge less the Fermi level.", "hole_barrier_eV": "The Fermi level less the substrate's valence edge.", "work_of_separation_J_per_m2": "The energy to part the interface into two relaxed slabs, with the film still strained.", "shortest_distance_across_A": "The shortest distance between an atom of the substrate and one of the film.", "interface_dipole_eV": "How far joining raises the film's levels against the substrate's, from where a common vacuum level puts them.", "standard_errors": "Rough allowances for tied endings, a field in a slab, charge in r²SCAN's bands or a semimetal's gap on the k-mesh. They aren't statistical, and leave out the method's own error."}, "search": ["the learned potential PET-MAD, with D3's dispersion, relaxed 32 placings, and has a work of separation of 4.46 J/m² for this one", "RuSi ends, before relaxing and in one cell of its face, in Si, RuSi at 0.6 Å, Ru₂ at 1.4 Å, RuSi at 2.2 Å", "Ru ends, before relaxing and in one cell of its face, in Ru, Ru at 2.1 Å"], "other_endings": [], "bonding": "shortest distance across 2.30 Å (Ru–Si, the film's atom first); contacts within 1.17 times their covalent radii and 0.7 Å of both atoms' shortest: Ru–Si 20.8 per nm² at 2.30–2.94 Å, Ru–Ru 16.0 per nm² at 2.60–3.16 Å", "structure": {"cell_A": [[4.701, 0.0, 0.0], [0.0, 13.297, 0.0], [0.0, 0.0, 48.0]], "symbols": "Si Ru Si Ru Ru Ru Si Si Si Ru Si Ru Ru Ru Si Si Si Ru Si Ru Ru Ru Si Si Si Ru Si Ru Ru Ru Si Si Si Ru Si Ru Ru Ru Si Si Si Ru Si Ru Ru Ru Si Si Si Ru Si Ru Ru Ru Si Si Si Ru Si Ru Ru Ru Si Si Si Ru Si Ru Ru Ru Si Si Si Ru Si Ru Ru Ru Si Si Si Ru Si Ru Ru Ru Si Si Si Ru Si Ru Ru Ru Si Si Si Ru Si Ru Ru Ru Si Si Si Ru Si Ru Ru Ru Si Si Ru Ru Ru Ru Ru Ru Ru Ru Ru Ru Ru Ru Ru Ru Ru Ru Ru Ru Ru Ru Ru Ru Ru Ru Ru Ru Ru Ru Ru Ru Ru Ru Ru Ru Ru Ru Ru Ru Ru Ru Ru Ru Ru Ru Ru Ru Ru Ru Ru Ru Ru Ru Ru Ru Ru Ru Ru Ru Ru Ru", "substrate_atoms": 112, "positions_from_the_learned_potential_A": [[2.84, 3.23, 6.65], [0.52, 2.63, 7.17], [1.89, 0.64, 7.32], [4.22, 6.75, 7.92], [1.9, 5.0, 8.05], [2.92, 2.42, 8.86], [4.32, 4.45, 8.59], [0.44, 1.73, 9.39], [2.79, 6.61, 9.84], [0.54, 5.86, 10.43], [1.96, 3.95, 10.43], [4.15, 3.34, 11.24], [1.8, 1.66, 11.32], [2.92, 5.78, 12.09], [4.29, 1.08, 12.09], [0.41, 4.99, 12.68], [2.76, 3.32, 13.17], [0.56, 2.53, 13.75], [1.94, 0.58, 13.75], [4.14, 0.0, 14.55], [1.79, 4.99, 14.62], [2.92, 2.46, 15.42], [4.29, 4.4, 15.42], [0.41, 1.66, 16.0], [2.76, 0.0, 16.49], [0.56, 5.85, 17.08], [1.94, 3.91, 17.08], [4.14, 3.32, 17.88], [1.79, 1.66, 17.94], [2.92, 5.78, 18.74], [4.29, 1.08, 18.74], [0.41, 4.99, 19.32], [2.76, 3.32, 19.82], [0.56, 2.53, 20.4], [1.94, 0.58, 20.4], [4.14, 0.0, 21.2], [1.79, 4.99, 21.27], [2.92, 2.46, 22.06], [4.29, 4.4, 22.06], [0.41, 1.66, 22.65], [2.76, 0.0, 23.14], [0.56, 5.85, 23.73], [1.94, 3.91, 23.73], [4.13, 3.36, 24.5], [1.78, 1.66, 24.59], [2.92, 5.79, 25.5], [4.25, 1.06, 25.32], [0.46, 5.06, 26.08], [2.73, 3.35, 26.4], [0.48, 2.6, 26.95], [1.83, 0.53, 27.03], [4.11, 13.25, 27.66], [1.88, 4.84, 28.11], [2.72, 2.28, 28.58], [4.36, 4.14, 28.7], [0.33, 1.52, 29.03], [2.84, 9.88, 6.65], [0.52, 9.28, 7.17], [1.89, 7.29, 7.32], [4.22, 0.1, 7.92], [1.9, 11.65, 8.05], [2.92, 9.07, 8.86], [4.32, 11.1, 8.59], [0.44, 8.38, 9.39], [2.79, 13.26, 9.84], [0.54, 12.5, 10.43], [1.96, 10.6, 10.43], [4.15, 9.98, 11.24], [1.8, 8.31, 11.32], [2.92, 12.43, 12.09], [4.29, 7.73, 12.09], [0.41, 11.63, 12.68], [2.76, 9.97, 13.17], [0.56, 9.17, 13.75], [1.94, 7.23, 13.75], [4.14, 6.65, 14.55], [1.79, 11.63, 14.62], [2.92, 9.11, 15.42], [4.29, 11.05, 15.42], [0.41, 8.31, 16.0], [2.76, 6.65, 16.49], [0.56, 12.5, 17.08], [1.94, 10.56, 17.08], [4.14, 9.97, 17.88], [1.79, 8.31, 17.94], [2.92, 12.43, 18.74], [4.29, 7.73, 18.74], [0.41, 11.63, 19.32], [2.76, 9.97, 19.82], [0.56, 9.17, 20.4], [1.94, 7.23, 20.4], [4.14, 6.65, 21.2], [1.79, 11.63, 21.27], [2.92, 9.11, 22.06], [4.29, 11.05, 22.06], [0.41, 8.31, 22.65], [2.76, 6.65, 23.14], [0.56, 12.5, 23.73], [1.94, 10.56, 23.73], [4.17, 9.97, 24.47], [1.82, 8.3, 24.55], [2.88, 12.39, 25.33], [4.3, 7.69, 25.34], [0.42, 11.64, 25.97], [2.8, 9.98, 26.39], [0.61, 9.16, 26.91], [1.98, 7.13, 27.29], [4.25, 6.56, 28.08], [1.81, 11.57, 27.9], [2.89, 9.09, 28.61], [4.27, 11.16, 28.67], [0.51, 8.48, 29.06], [2.33, 5.12, 41.35], [1.54, 6.45, 39.29], [2.33, 5.12, 37.14], [1.52, 6.43, 35.01], [2.29, 5.12, 32.8], [1.48, 6.46, 30.6], [2.33, 7.78, 41.35], [1.54, 9.11, 39.29], [2.33, 7.78, 37.14], [1.53, 9.1, 35.02], [2.3, 7.73, 32.9], [1.6, 9.14, 30.95], [4.68, 6.45, 41.35], [3.89, 7.78, 39.29], [4.68, 6.45, 37.14], [3.88, 7.76, 35.01], [4.69, 6.43, 32.84], [3.78, 7.75, 30.81], [2.33, 10.44, 41.35], [1.54, 11.77, 39.29], [2.33, 10.44, 37.14], [1.53, 11.78, 35.03], [2.33, 10.49, 32.94], [1.57, 11.74, 30.72], [4.68, 9.11, 41.35], [3.89, 10.44, 39.29], [4.68, 9.11, 37.14], [3.9, 10.45, 35.02], [4.65, 9.09, 32.92], [3.85, 10.38, 30.84], [2.33, 13.1, 41.35], [1.54, 1.13, 39.29], [2.33, 13.1, 37.14], [1.53, 1.12, 35.01], [2.36, 13.07, 32.86], [1.67, 1.13, 30.86], [4.68, 11.77, 41.35], [3.89, 13.1, 39.29], [4.68, 11.77, 37.14], [3.89, 13.1, 35.01], [4.7, 11.79, 32.82], [3.89, 13.09, 30.62], [2.33, 2.46, 41.35], [1.54, 3.79, 39.29], [2.33, 2.46, 37.14], [1.53, 3.8, 35.01], [2.31, 2.48, 32.92], [1.54, 3.77, 30.62], [4.68, 1.13, 41.35], [3.89, 2.46, 39.29], [4.68, 1.13, 37.14], [3.89, 2.46, 35.0], [4.69, 1.1, 32.85], [3.87, 2.5, 30.88], [4.68, 3.79, 41.35], [3.89, 5.12, 39.29], [4.68, 3.79, 37.14], [3.87, 5.12, 35.0], [4.69, 3.83, 32.85], [3.78, 5.2, 30.71]], "relaxed_positions_A": [[2.84, 3.23, 6.65], [0.52, 2.63, 7.17], [1.89, 0.64, 7.32], [4.22, 6.75, 7.92], [1.9, 5.0, 8.05], [2.92, 2.42, 8.86], [4.32, 4.45, 8.59], [0.44, 1.73, 9.39], [2.79, 6.61, 9.84], [0.54, 5.86, 10.43], [1.96, 3.95, 10.43], [4.15, 3.34, 11.24], [1.8, 1.66, 11.32], [2.92, 5.78, 12.09], [4.29, 1.08, 12.09], [0.41, 4.99, 12.68], [2.76, 3.32, 13.17], [0.56, 2.53, 13.75], [1.94, 0.58, 13.75], [4.14, 0.0, 14.55], [1.79, 4.99, 14.62], [2.92, 2.46, 15.42], [4.29, 4.4, 15.42], [0.41, 1.66, 16.0], [2.76, 0.0, 16.49], [0.56, 5.85, 17.08], [1.94, 3.91, 17.08], [4.14, 3.32, 17.88], [1.79, 1.66, 17.94], [2.92, 5.78, 18.74], [4.29, 1.08, 18.74], [0.41, 4.99, 19.32], [2.76, 3.32, 19.82], [0.56, 2.53, 20.4], [1.94, 0.58, 20.4], [4.14, 0.0, 21.2], [1.79, 4.99, 21.27], [2.92, 2.46, 22.06], [4.29, 4.4, 22.06], [0.41, 1.66, 22.65], [2.76, 0.0, 23.14], [0.56, 5.85, 23.73], [1.94, 3.91, 23.73], [4.13, 3.35, 24.5], [1.78, 1.66, 24.57], [2.91, 5.79, 25.46], [4.27, 1.05, 25.33], [0.43, 5.03, 26.06], [2.74, 3.33, 26.42], [0.5, 2.55, 26.95], [1.84, 0.53, 27.04], [4.1, 13.27, 27.72], [1.82, 4.85, 28.04], [2.77, 2.32, 28.61], [4.32, 4.19, 28.73], [0.38, 1.55, 29.07], [2.84, 9.88, 6.65], [0.52, 9.28, 7.17], [1.89, 7.29, 7.32], [4.22, 0.1, 7.92], [1.9, 11.65, 8.05], [2.92, 9.07, 8.86], [4.32, 11.1, 8.59], [0.44, 8.38, 9.39], [2.79, 13.26, 9.84], [0.54, 12.5, 10.43], [1.96, 10.6, 10.43], [4.15, 9.98, 11.24], [1.8, 8.31, 11.32], [2.92, 12.43, 12.09], [4.29, 7.73, 12.09], [0.41, 11.63, 12.68], [2.76, 9.97, 13.17], [0.56, 9.17, 13.75], [1.94, 7.23, 13.75], [4.14, 6.65, 14.55], [1.79, 11.63, 14.62], [2.92, 9.11, 15.42], [4.29, 11.05, 15.42], [0.41, 8.31, 16.0], [2.76, 6.65, 16.49], [0.56, 12.5, 17.08], [1.94, 10.56, 17.08], [4.14, 9.97, 17.88], [1.79, 8.31, 17.94], [2.92, 12.43, 18.74], [4.29, 7.73, 18.74], [0.41, 11.63, 19.32], [2.76, 9.97, 19.82], [0.56, 9.17, 20.4], [1.94, 7.23, 20.4], [4.14, 6.65, 21.2], [1.79, 11.63, 21.27], [2.92, 9.11, 22.06], [4.29, 11.05, 22.06], [0.41, 8.31, 22.65], [2.76, 6.65, 23.14], [0.56, 12.5, 23.73], [1.94, 10.56, 23.73], [4.16, 9.97, 24.49], [1.8, 8.3, 24.56], [2.88, 12.4, 25.33], [4.3, 7.69, 25.36], [0.41, 11.65, 25.99], [2.79, 10.0, 26.42], [0.61, 9.14, 26.94], [1.97, 7.14, 27.27], [4.21, 6.59, 28.04], [1.79, 11.59, 27.91], [2.92, 9.12, 28.65], [4.28, 11.19, 28.73], [0.52, 8.46, 29.09], [2.4, 5.1, 41.43], [1.61, 6.43, 39.37], [2.4, 5.1, 37.22], [1.6, 6.42, 35.07], [2.36, 5.1, 32.88], [1.56, 6.42, 30.78], [2.4, 7.76, 41.43], [1.61, 9.09, 39.37], [2.4, 7.76, 37.22], [1.61, 9.09, 35.06], [2.37, 7.73, 32.97], [1.66, 9.12, 30.99], [4.75, 6.43, 41.43], [3.96, 7.76, 39.37], [4.75, 6.43, 37.22], [3.95, 7.75, 35.06], [4.76, 6.43, 32.93], [3.86, 7.74, 30.87], [2.4, 10.42, 41.43], [1.61, 11.75, 39.37], [2.4, 10.42, 37.22], [1.6, 11.77, 35.06], [2.38, 10.47, 32.98], [1.63, 11.74, 30.76], [4.75, 9.09, 41.43], [3.96, 10.42, 39.37], [4.75, 9.09, 37.22], [3.97, 10.44, 35.05], [4.72, 9.09, 32.99], [3.9, 10.36, 30.91], [2.4, 13.08, 41.43], [1.61, 1.12, 39.37], [2.4, 13.08, 37.22], [1.61, 1.1, 35.04], [2.43, 13.06, 32.9], [1.7, 1.13, 30.9], [4.75, 11.75, 41.43], [3.96, 13.08, 39.37], [4.75, 11.75, 37.22], [3.97, 13.08, 35.05], [4.78, 11.78, 32.89], [3.96, 13.08, 30.7], [2.4, 2.44, 41.43], [1.61, 3.77, 39.37], [2.4, 2.44, 37.22], [1.6, 3.78, 35.05], [2.37, 2.46, 32.97], [1.59, 3.8, 30.66], [4.75, 1.12, 41.43], [3.96, 2.44, 39.37], [4.75, 1.11, 37.22], [3.96, 2.45, 35.06], [4.75, 1.1, 32.91], [3.92, 2.5, 30.93], [4.75, 3.77, 41.43], [3.96, 5.1, 39.37], [4.75, 3.77, 37.22], [3.94, 5.1, 35.05], [4.76, 3.81, 32.92], [3.88, 5.19, 30.82]], "largest_force_eV_per_A": 0.041}, "notes_on_the_results": {"warnings": ["Alone, the slab of RuSi has states deep in its gap, as a face that isn't fully reconstructed does. Its bare levels, the dipole and the work may therefore be far from a real surface's, and so may the line-up where the crystals hardly bond.", "The Fermi level has reached r²SCAN's own valence band, whose carriers hold it back, so the barriers are less sure. The edges are read just behind the relaxed atoms."]}, "run_times": ["structure search with the learned potential PET-MAD and D3 (172 atoms): 230 s on 16 vCPUs (AMD EPYC).", "r²SCAN+rVV10 potentials and edges of a bulk crystal in our DFT code (8 atoms): 6 s on 16 vCPUs (AMD EPYC).", "HSE06 band edges of a bulk crystal in our DFT code (8 atoms): 9 s on 16 vCPUs (AMD EPYC).", "r²SCAN+rVV10 relaxation of a slab in our DFT code, 3 runs (60 to 172 atoms): 42 to 821 s each on 16 vCPUs (AMD EPYC).", "r²SCAN+rVV10 single point of a slab in our DFT code (172 atoms): 324 s on 60 vCPUs (AMD EPYC).", "r²SCAN+rVV10 single point of a slab in our DFT code, 2 runs (60 to 112 atoms): 69 to 371 s each on 16 vCPUs (AMD EPYC, Intel Xeon)."]}